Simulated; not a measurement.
{"formula": "Y2Rh7P4", "space_group": "Pmn2_1", "property": "Bader charges", "method": {"name": "r²SCAN, with Bader's analysis of the density", "program": "our DFT code", "known_error": "In our tests on over 100 crystals, our DFT code's and VASP's mean charges of an element differed by 0.01 e in the median, and by about 0.3 e at most, in perchlorates, where our DFT code's match a calculation with all the electrons."}, "notes": ["Sites are numbered by element in the order of the structure's list, and are given only where an element's atoms differ by 0.05 e or more.", "A Bader charge is not an oxidation state: in a salt it's usually smaller, and in an alloy it also counts how the atoms share the space.", "Our own script averages the atoms' charges, and gives any maximum of the density on a bond between two like atoms of a non-metal or metalloid to those atoms.", "Electrons between the atoms, as in an electride, count as an atom's unless the density has a maximum there."], "values": {"mean_charges_e": {"Y": 1.82, "Rh": -0.34, "P": -0.31}, "charges_of_unlike_sites_e": {"Rh1": -0.3, "Rh2": -0.3, "Rh3": -0.39, "Rh4": -0.42, "Rh5": -0.39, "Rh6": -0.31, "Rh7": -0.29, "P1": -0.19, "P2": -0.33, "P3": -0.46, "P4": -0.26}, "mean_basin_volumes_Å3": {"Y": 14.3, "Rh": 16.3, "P": 14.3}}, "structure": {"cell": {"a": 3.909, "b": 9.566, "c": 10.689}, "sites": [["Y", "2a", 0, 0.0579, 0], ["Y", "2a", 0, 0.4496, 0.2167], ["Rh", "2a", 0, 0.0557, 0.6935], ["Rh", "2a", 0, 0.0968, 0.3048], ["Rh", "2a", 0, 0.3143, 0.7955], ["Rh", "2a", 0, 0.4145, 0.5191], ["Rh", "2a", 0, 0.7003, 0.4874], ["Rh", "2a", 0, 0.7168, 0.8739], ["Rh", "2a", 0, 0.7584, 0.1226], ["P", "2a", 0, 0.1793, 0.505], ["P", "2a", 0, 0.478, 0.9423], ["P", "2a", 0, 0.8116, 0.6769], ["P", "2a", 0, 0.8497, 0.3157]], "relaxed_in": "r²SCAN", "starting_structure": "a guess, made by putting other elements into another crystal's structure, and relaxing or resizing it with learned potentials"}, "ground_state": {"method": "r²SCAN", "program": "our DFT code", "energy_above_hull_meV_per_atom": 1, "magnetic_order": "none"}, "run_times": {"this_property": ["Our DFT code, r²SCAN single point with Bader charges (26 atoms, 240 k-points): 92 s on 16 vCPUs (Intel Xeon)."]}}